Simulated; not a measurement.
{"property": "binding of a point defect to a dislocation", "host": "Ru", "host_structure": "hcp", "dislocation": "prismatic ⟨a⟩ edge dislocation", "burgers_vector": "1/3⟨11-20⟩, 2.69 Å long", "line": "[0001]", "glide_plane": "{1-100}", "defect": "interstitial C", "series": ["Interstitials at the prismatic ⟨a⟩ edge dislocation in Ru, by defect", "Interstitial C at the dislocations of Ru, by dislocation", "Interstitial C at the prismatic ⟨a⟩ edge dislocation in hcp elements, by host"], "definition": "The defect's energy in the perfect crystal less that at its best place found at the core, each over the same cell without it, so that a positive value means attraction. The defect is defined by the atoms added and removed, and may take any shape.", "cell": "A periodic cell of 648 atoms, 8.5 Å long along the line, has two straight dislocations of opposite sign. Each lies 21 Å from the nearest other, and the cell was strained to cancel its mean normal stresses across the line, which leaves shear stresses of up to 0.3 GPa. Like dislocations repeat every 37 Å on a glide plane, which makes a split or spread core narrower than a lone one. One dislocation takes the defect.", "method": "Plane-wave PAW DFT in our DFT code, at 0 K, with no vibrations or spin–orbit coupling. Every run has a cutoff of 330 eV (the middle of its fade, and below the program's default for many elements), with our DFT code's larger frozen core for Ru, and Gaussian smearing of 0.25 eV. PBEsol relaxed the structures, at its own lattice. The values in r²SCAN and RPBE are single points on those, scaled to each one's own volume. Each supercell's energy follows our DFT code's search for lower electronic states, magnetic ones included. The reference is a perfect supercell of 256 atoms with the same length along the line. Forces are under 0.02 eV/Å, with the atoms over 11 Å across the line from the defect held, on a 1×1×2 k-mesh that is shifted by a quarter step. Half-shifted meshes of 2×2×7 and 3×3×7 in the two cells, run from the same moments with no new search, change PBEsol's binding by +0.13 eV, which is added to each method's value. They also decide between places within 0.08 eV.", "search": "At the core the learned potential PET-MAD made 72 relaxations, from unlike hollows and other places and from random leaps. DFT relaxed 4 structures: the lowest of those. The perfect crystal was searched likewise, with 1 in DFT.", "known_errors": "This kind of calculation narrowly missed its check against measurements. r²SCAN gave 9 of 13 bindings within a factor of 1.5 (median error 18%), while H in Al, N in Fe, O in Ta and Ag in Al were 36 to 70% too weak. Differences between like cases had 13 of 16 signs right, but a median error of 53%, where 50% was allowed. That covers only the hosts Al, Fe, Ni, Cu, Ag, Ta and W. In a test with embedded-atom potentials, this cell bound a vacancy 27% more strongly in Mg and 57% more strongly in Zr than a cell over twice as wide. In 5 DFT repeats, a line at least half as long again changed the binding by 0.015 eV (3%) on average. In 11 random cases, a search twice as wide and from another seed changed none by over 0.03 eV (3%). On nine bindings in Al, Cu, Mo and W, eight of them in smaller cells, r²SCAN in VASP differed by 0.012 eV (2%) on average, and by at most 0.035 eV (9%). On 27 in Al, Nb and Ta it differed by 0.029 eV (4%) on average, and most for Fe, whose moments differed too: by 0.12 eV (14%) in Ta, and by 0.23 eV in Nb, where our DFT code found no binding. In 58 tests of r²SCAN, PBEsol and RPBE on small cells, these settings gave forces within 0.5% of those at 600 eV with the default cores.", "binding_energy_eV": {"PBEsol": 1.54, "r²SCAN": 1.58, "RPBE": 1.39}, "agreement": "All find attraction. They span 0.19 eV, or 13% of their mean size.", "by_place": {"about": "PBEsol's binding at each unlike place that it relaxed, on the relaxations' mesh, plus the finer meshes' change of the best place's binding. So the other rows can be 0.1 eV off.", "columns": ["x from the core's middle (Å)", "y", "the clean site's volume (% over the crystal's)", "nearest atoms", "binding (eV)"], "rows": [[-0.9, 1.2, 10.6, "5 Ru at 1.99–2.14 Å", 1.54], [-0.9, 1.2, 10.6, "6 Ru at 1.97–2.15 Å", 1.54], [-0.9, 2.0, 11.8, "5 Ru at 1.95–2.09 Å", 1.53], [-0.9, 2.4, 10.7, "6 Ru at 1.95–2.27 Å", 1.52]]}, "structures_in_PBEsol": {"about": "Of the main states. Atoms are given in Å from the guest, with z along the line, and at the core y normal to {1-100}. The crystal's nearest neighbours are 2.66 Å apart. An interstitial's clean site is the six nearest atoms of the clean cell. A Löwdin charge depends on its basis, and suits only a comparison of the two places.", "clean_core": {"atoms_unlike_the_crystal's_by_common_neighbour_analysis_in_4.25_ang_of_line": {"bcc": 1, "other": 9}}, "at_the_core": {"ang_from_the_core's_middle": 1.5, "side": "away from the extra half-plane (stretched)", "clean_site's_Voronoi_volume_percent_over_the_crystal's": 10.6, "nearest_atoms": "5 Ru at 1.99–2.14 Å", "host_atoms_that_moved_over_0.3_bonds": 0, "Lowdin_charge_e": -0.62, "moment_added_to_the_cell_muB": 0.0, "atoms": ["C 0.00 0.00 0.00", "Ru -0.02 0.10 -1.99", "Ru 1.73 0.81 0.55", "Ru -1.74 0.83 0.55", "Ru -1.18 -1.63 0.58", "Ru 1.28 -1.63 0.54", "Ru -0.20 0.06 2.80", "Ru 0.00 2.92 0.52", "Ru 0.04 -2.50 -1.62", "Ru 1.64 2.27 -1.63", "Ru -1.65 2.31 -1.62", "Ru 0.06 -2.52 2.65", "Ru -3.30 0.05 -1.60", "Ru 3.32 0.02 -1.61", "Ru -2.47 -2.42 -1.59", "Ru 1.61 2.25 2.65", "Ru -1.66 2.31 2.64", "Ru 2.55 -2.46 -1.60"]}, "in_the_perfect_crystal": {"nearest_atoms": "6 Ru at 1.99 Å", "host_atoms_that_moved_over_0.3_bonds": 0, "Lowdin_charge_e": -0.6, "moment_added_to_the_cell_muB": 0.0, "atoms": ["C 0.00 0.00 0.00", "Ru -1.43 -0.83 -1.10", "Ru 0.00 -1.65 1.11", "Ru -1.43 0.83 1.11", "Ru 1.43 0.83 1.10", "Ru 1.43 -0.83 -1.11", "Ru 0.00 1.65 -1.11", "Ru -2.72 -1.57 1.08", "Ru 2.72 1.57 -1.08", "Ru 0.00 -3.15 -1.08", "Ru 2.73 -1.57 1.08", "Ru -2.73 1.57 -1.08", "Ru 0.00 3.15 1.08", "Ru 0.00 1.57 3.20", "Ru 1.36 -0.78 3.20", "Ru 0.00 -1.57 -3.20", "Ru -1.36 0.79 -3.20", "Ru -1.36 -0.78 3.20", "Ru 1.36 0.79 -3.20"]}}, "run_times": ["PBEsol relaxation of the host alone in the dipole's cell, with a search for lower electronic states, in our DFT code (648 atoms): 195 s on one H200.", "a search of a defect's sites and shapes, with the learned potential PET-MAD, 2 runs (256 to 648 atoms): 234 to 355 s each on 16 vCPUs (Intel Xeon).", "PBEsol relaxation of the defect in the dipole's cell, with a search for lower electronic states, in our DFT code, 4 runs (649 atoms): 153 to 165 s each on one H200.", "PBEsol single point of the host alone in the dipole's cell, on a finer mesh, in our DFT code (648 atoms): 81 s on one H200.", "PBEsol single point of the defect in the dipole's cell, on a finer mesh, in our DFT code (649 atoms): 84 s on one H200.", "PBEsol single point of the defect in the dipole's cell, on a finer mesh, in our DFT code, 2 runs (649 atoms): 97 s each on one H100.", "r²SCAN single point of the defect in the dipole's cell, with a search for lower electronic states, in our DFT code (649 atoms): 313 s on one H200.", "r²SCAN single point of the host alone in the dipole's cell, with a search for lower electronic states, in our DFT code (648 atoms): 259 s on one H200.", "RPBE single point of the defect in the dipole's cell, with a search for lower electronic states, in our DFT code (649 atoms): 150 s on one H200.", "RPBE single point of the host alone in the dipole's cell, with a search for lower electronic states, in our DFT code (648 atoms): 136 s on one H200.", "PBEsol relaxation of the host alone in the perfect supercell, with a search for lower electronic states, in our DFT code (256 atoms): 602 s on 16 vCPUs (AMD EPYC).", "PBEsol relaxation of the defect in the perfect supercell, with a search for lower electronic states, in our DFT code (257 atoms): 638 s on 16 vCPUs (AMD EPYC).", "PBEsol single point of the host alone in the perfect supercell, on a finer mesh, in our DFT code (256 atoms): 25 s on one H200.", "PBEsol single point of the defect in the perfect supercell, on a finer mesh, in our DFT code (257 atoms): 29 s on one H200.", "r²SCAN single point of the defect in the perfect supercell, with a search for lower electronic states, in our DFT code (257 atoms): 1,392 s on 16 vCPUs (AMD EPYC).", "r²SCAN single point of the host alone in the perfect supercell, with a search for lower electronic states, in our DFT code (256 atoms): 907 s on 16 vCPUs (AMD EPYC).", "RPBE single point of the defect in the perfect supercell, with a search for lower electronic states, in our DFT code (257 atoms): 598 s on 16 vCPUs (AMD EPYC).", "RPBE single point of the host alone in the perfect supercell, with a search for lower electronic states, in our DFT code (256 atoms): 582 s on 16 vCPUs (AMD EPYC)."]}